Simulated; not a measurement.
{"formula": "FrZn3F9", "space_group": "P6/mmm", "property": "plasma frequency and Fermi velocity", "method": {"name": "r²SCAN", "program": "The DFT code and BoltzTraP2 26.3.1", "known_error": "In our tests on 28 metals, its plasma frequencies missed the measured ones by 13% in the median and were mostly too high, most of all in the magnets Fe and FeSn, at 1.7 and 2.6 times the measured."}, "notes": ["BoltzTraP2 interpolated the bands from 108 irreducible k-points. The sums over the Fermi surface are at 300 K, without spin–orbit coupling. The plasma frequency is Drude's, unscreened. All electrons are taken to have one mean free path λ, which isn't calculated. Correlations that make electrons heavier are left out.", "The remaining notes are on the crystal's structure and ground state.", "Nearly all the compounds of Fr from which the hull is built are copies of like elements' compounds, so a missing competing phase is likelier than usual."], "caution": "The crystal's structure or ground state is in some doubt; see the notes after the results.", "structure": {"cell": {"a": 7.424, "c": 3.874}, "sites": [["Fr", "1a", 0, 0, 0], ["Zn", "3g", 0.5, 0, 0.5], ["F", "3f", 0.5, 0, 0], ["F", "6m", 0.2055, 0.411, 0.5]], "relaxed_in": "r²SCAN", "starting_structure": "a guess, made by putting other elements into another crystal's structure, with its cell estimated from like compounds, by learned potentials and a fit to DFT's volumes"}, "values": {"plasma_frequency_eV": 2.63, "rms_fermi_velocity_1e5_m_per_s": 3.19, "resistivity_times_mean_free_path_1e-16_ohm_m2": 23.2, "lowest_plasma_frequency_eV": 2.39, "highest_plasma_frequency_eV": 3.05, "resistivity_times_mean_free_path_along_best_axis_1e-16_ohm_m2": 17.3, "resistivity_times_mean_free_path_along_worst_axis_1e-16_ohm_m2": 28.0}, "ground_state": {"method": "r²SCAN", "program": "dft", "energy_above_hull_meV_per_atom": 0, "magnetic_order": "none"}, "notes_on_the_results": {"notes": ["The plasma frequency is 2.39 eV in the ab plane and 3.05 along c, with a root mean square of 2.63. On their own k-mesh, these sums have 0.37 states per eV and atom at the Fermi level.", "The resistivity times λ is 28.0 × 10⁻¹⁶ Ω m² in the ab plane and 17.3 along c, with a harmonic mean of 23.2.", "The remaining notes are on the crystal's structure and ground state.", "By the formula's charges, its anions' p bands have holes, which r²SCAN tends to spread too far. A real crystal would probably trap those, on single anions or between two, and so have a gap."]}, "run_times": {"this_property": ["r²SCAN single point with band energies (13 atoms, 270 k-points, bands at 56 k-points): 45 s on 4 vCPUs (Intel Xeon).", "r²SCAN single point with band energies, 2 runs (13 atoms, 270 k-points): 7 s (bands at 108 k-points) and 19 s (bands at 320 k-points) on 16 vCPUs.", "BoltzTraP2, band interpolation and Boltzmann transport, 2 runs (13 atoms, 4 bands): 3 s (56 irreducible k-points) and 3 s (108 irreducible k-points) on 4 vCPUs (Intel Xeon).", "Together these used 10 vCPU-minutes."]}}